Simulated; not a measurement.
{"material": "F-43m CdSe(110) on R32 Ga₇Te₁₀(01-12)", "family": "junctions of semiconductors and insulators", "design": {"substrate": "Ga7Te10", "film": "CdSe F-43m", "fit": 1}, "method": "One abrupt interface between two stoichiometric slabs in vacuum, at 0 K, with the film strained to the substrate. Indices are on the axes of each space group's standard setting. Each crystal was relaxed beforehand in r²SCAN+rVV10 in VASP. The learned potential PET-MAD ranked its faces and endings, and with D3 chose the arrangement, and but for magnetic metals and some other magnets set the film's thinning and inner displacements and each slab's far face, which DFT holds as they are. r²SCAN+rVV10 in our DFT code (PAW, 480 eV, dipole correction) relaxed up to 6 Å on each side of the interface, and the same atoms of each slab alone, for up to three pairs of endings. The values are those of the pair with the highest work of separation less the cost of its two cuts, which is the potential's less what the bare slabs gain in DFT. Band edges are those of the unstrained bulk crystals in HSE06, plus any spin–orbit shift from r²SCAN in VASP, lined up by the atoms' potentials in each slab's middle, and followed to the interface along any field there.", "check_against_measurements": {"summary": "The valence offsets were compared with published measurements on 103 pairs, whatever face was measured, and the conduction offsets on 40, many of them derived from measured gaps. They were 0.91 and 0.93 eV off (root mean square). Half of the valence offsets were within 0.38 eV, but 19 missed by over 1 eV, and the worst by 3.9 eV. Sorted afterwards, those with a face that is said to be made neutral by a partly filled plane, or with a warning of a field, did no better than predicting no change, and those with a gap of over 6 eV were about 1.2 eV off. The work and the dipole are unchecked. About a fifth of the library was added after this comparison: most of its magnets, ordered alloys and semimetals, every crystal of over 24 atoms, and those with Pr, Nd or a noble gas.", "properties": {"valence offset": {"bar": "missed, with a mean error in a change of 0.92 eV, against a bar of 0.35 and 1.76 for predicting no change", "least_change_taken_as_resolved": "0.95 eV"}, "conduction offset": {"bar": "missed, with a mean error in a change of 0.70 eV, against a bar of 0.35 and 1.42 for predicting no change", "least_change_taken_as_resolved": "0.95 eV"}}}, "known_limit": "Our DFT code often warns that a k-mesh, which is shifted off Γ, lacks the crystal's symmetry. For 107 bulk crystals with that warning, the HSE06 gaps were within 0.1 eV of VASP's. Its effect on the slabs is untested.", "warnings": ["Only those faces of Ga₇Te₁₀ that have small cells were tried, so it may have one of lower energy.", "Nothing tests how far the two crystals would react in time, or whether this interface could be grown. Other faces, endings or oxygen contents can give very different values."], "caution": "Some of these results are doubtful; see the notes after them.", "substrate": {"formula": "Ga7Te10", "space_group": "R32", "lattice_lengths_A": [14.383, 14.383, 17.891], "face": "(01-12)", "cells_in_the_ending": 1, "outer_planes_before_relaxing": "Te, Ga₂Te at 0.7 Å, GaTe at 1.1 Å, Te₂ at 1.6 Å (the cut goes through a plane of Te₂, and leaves it partly filled, with Te)", "on_the_relaxed_bare_face": "each element's outermost atom lies at a depth of 0.0 Å for Te and 1.3 Å for Ga", "hse06_gap_eV": 1.49, "r2scan_rvv10_gap_without_spin_orbit_coupling_eV": 1.15, "spin_orbit_coupling_included": true, "bare_ionisation_energy_eV": 5.57, "bare_electron_affinity_eV": 4.08}, "film": {"formula": "CdSe", "space_group": "F-43m", "lattice_lengths_A": [6.111, 6.111, 6.111], "face": "(110)", "cells_in_the_ending": 1, "outer_planes_before_relaxing": "CdSe, CdSe at 2.2 Å", "on_the_relaxed_bare_face": "each element's outermost atom lies at a depth of 0.0 Å for Se and 0.8 Å for Cd", "note": "The lattice lengths are the unstrained crystal's, and the bare levels the strained film's.", "hse06_gap_eV": 1.39, "r2scan_rvv10_gap_without_spin_orbit_coupling_eV": 1.01, "spin_orbit_coupling_included": true, "bare_ionisation_energy_eV": 6.13, "bare_electron_affinity_eV": 4.74}, "fit": "6 cells of CdSe(110) on 1 of Ga₇Te₁₀(01-12), with [1-1-1] along [01-1-1], in 147.0 Å² and 268 atoms; the film is strained by −3.4% and −3.9% in the plane and +3.9% along its normal", "values": {"valence_offset_eV": -0.83, "conduction_offset_eV": -0.93, "work_of_separation_J_per_m2": 0.45, "shortest_distance_across_A": 2.45, "interface_dipole_eV": -0.27, "alignment": "staggered (type II), with the lower conduction edge in CdSe and the higher valence edge in Ga₇Te₁₀"}, "standard_errors": {"valence_offset_eV": 0.2, "conduction_offset_eV": 0.2, "interface_dipole_eV": 0.2}, "definitions": {"valence_offset_eV": "The film's valence edge less the substrate's.", "conduction_offset_eV": "The film's conduction edge less the substrate's.", "work_of_separation_J_per_m2": "The energy to part the interface into two relaxed slabs, with the film still strained.", "shortest_distance_across_A": "The shortest distance between an atom of the substrate and one of the film.", "interface_dipole_eV": "How far joining raises the film's levels against the substrate's, from where a common vacuum level puts them.", "standard_errors": "Rough allowances for tied endings, a field in a slab, charge in r²SCAN's bands or a semimetal's gap on the k-mesh. They aren't statistical, and leave out the method's own error."}, "search": ["the learned potential PET-MAD, with D3's dispersion, relaxed 32 placings, and has a work of separation of 0.45 J/m² for this one", "Ga₇Te₁₀ ends, before relaxing and in one cell of its face, in Te, Ga₂Te at 0.7 Å, GaTe at 1.1 Å, Te₂ at 1.6 Å (the cut goes through a plane of Te₂, and leaves it partly filled, with Te)", "CdSe ends, before relaxing and in one cell of its face, in CdSe, CdSe at 2.2 Å"], "other_endings": [], "bonding": "shortest distance across 2.45 Å (Se–Ga, the film's atom first); contacts within 1.17 times their covalent radii and 0.7 Å of both atoms' shortest: Se–Ga 2.7 per nm² at 2.45–2.72 Å, Cd–Te 2.7 per nm² at 2.79–3.26 Å", "structure": {"cell_A": [[10.224, 0.0, 0.0], [0.0, 14.383, 0.0], [0.0, 0.0, 67.2]], "symbols": "Te Ga Ga Te Ga Te Te Te Te Ga Te Te Te Ga Te Ga Ga Ga Ga Te Ga Te Te Te Ga Te Te Te Te Ga Te Ga Ga Te Te Ga Ga Te Ga Te Te Te Te Ga Te Te Te Ga Te Ga Ga Ga Ga Te Ga Te Te Te Ga Te Te Te Te Ga Te Ga Ga Te Te Ga Ga Te Ga Te Te Te Te Ga Te Te Te Ga Te Ga Ga Ga Ga Te Ga Te Te Te Ga Te Te Te Te Ga Te Ga Ga Te Te Ga Ga Te Ga Te Te Te Te Ga Te Te Te Ga Te Ga Ga Ga Ga Te Ga Te Te Te Ga Te Te Te Te Ga Te Ga Ga Te Cd Se Cd Se Cd Se Cd Se Cd Se Cd Se Cd Se Cd Se Cd Se Cd Se Cd Se Cd Se Cd Se Cd Se Cd Se Cd Se Cd Se Cd Se Cd Se Cd Se Cd Se Cd Se Cd Se Cd Se Cd Se Cd Se Cd Se Cd Se Cd Se Cd Se Cd Se Cd Se Cd Se Cd Se Cd Se Cd Se Cd Se Cd Se Cd Se Cd Se Cd Se Cd Se Cd Se Cd Se Cd Se Cd Se Cd Se Cd Se Cd Se Cd Se Cd Se Cd Se Cd Se Cd Se Cd Se Cd Se Cd Se Cd Se Cd Se Cd Se Cd Se Cd Se Cd Se Cd Se Cd Se Cd Se", "substrate_atoms": 136, "positions_from_the_learned_potential_A": [[0.3, 5.99, 7.17], [9.06, 10.29, 8.28], [4.65, 3.67, 8.06], [7.86, 12.61, 8.0], [9.47, 0.11, 8.85], [7.32, 8.45, 8.39], [8.71, 2.45, 8.41], [4.73, 0.68, 8.77], [1.29, 10.12, 8.66], [1.19, 7.51, 8.92], [3.77, 7.21, 9.51], [2.02, 3.57, 9.64], [4.52, 11.44, 10.14], [6.68, 1.88, 9.98], [1.13, 13.74, 10.44], [6.94, 12.2, 10.54], [2.99, 1.35, 10.63], [8.12, 8.37, 10.85], [3.73, 4.99, 10.98], [10.02, 6.6, 11.11], [4.26, 9.13, 11.26], [6.25, 4.32, 10.81], [8.83, 10.8, 11.79], [7.22, 0.08, 11.91], [9.83, 0.29, 12.45], [9.84, 2.92, 12.51], [6.19, 7.91, 12.62], [2.18, 9.57, 12.9], [3.7, 1.23, 13.13], [1.04, 7.19, 13.37], [3.05, 5.44, 13.53], [7.16, 10.14, 13.75], [1.98, 3.02, 13.76], [0.32, 13.11, 14.37], [5.43, 11.93, 14.37], [8.88, 3.02, 14.98], [3.7, 10.14, 14.99], [7.81, 5.44, 15.22], [9.82, 7.19, 15.37], [7.16, 1.23, 15.61], [8.68, 9.57, 15.84], [4.67, 7.91, 16.12], [1.01, 2.89, 16.24], [1.06, 0.24, 16.32], [3.67, 0.0, 16.82], [2.02, 10.77, 16.97], [4.48, 4.23, 17.36], [6.59, 9.16, 17.45], [0.92, 6.57, 17.62], [6.93, 4.98, 17.7], [2.8, 8.41, 17.96], [7.96, 1.22, 18.05], [3.83, 12.18, 18.31], [9.83, 13.76, 18.39], [4.17, 1.97, 18.55], [6.27, 11.42, 18.65], [8.73, 3.58, 19.04], [7.08, 7.19, 19.19], [9.69, 7.43, 19.68], [9.75, 10.08, 19.77], [6.09, 0.72, 19.89], [2.08, 2.37, 20.17], [3.6, 8.42, 20.4], [0.93, 0.0, 20.63], [2.95, 12.63, 20.79], [7.05, 2.95, 21.01], [1.88, 10.21, 21.02], [0.21, 5.92, 21.64], [5.32, 4.74, 21.64], [8.77, 10.21, 22.25], [3.6, 2.95, 22.26], [7.7, 12.63, 22.48], [9.72, 0.0, 22.64], [7.05, 8.42, 22.88], [8.57, 2.37, 23.11], [4.56, 0.72, 23.39], [0.9, 10.08, 23.51], [0.96, 7.43, 23.59], [3.57, 7.19, 24.08], [1.92, 3.58, 24.23], [4.37, 11.42, 24.63], [6.48, 1.97, 24.72], [0.82, 13.76, 24.88], [6.82, 12.18, 24.96], [2.69, 1.22, 25.23], [7.85, 8.41, 25.31], [3.72, 4.98, 25.57], [9.72, 6.57, 25.66], [4.06, 9.16, 25.82], [6.17, 4.23, 25.91], [8.62, 10.77, 26.3], [6.98, 0.0, 26.46], [9.59, 0.24, 26.95], [9.64, 2.89, 27.03], [5.98, 7.91, 27.15], [1.97, 9.57, 27.43], [3.49, 1.23, 27.66], [0.83, 7.19, 27.9], [2.84, 5.44, 28.06], [6.94, 10.14, 28.28], [1.77, 3.02, 28.29], [0.11, 13.11, 28.9], [5.22, 11.93, 28.9], [8.66, 3.02, 29.51], [3.49, 10.14, 29.52], [7.59, 5.44, 29.75], [9.61, 7.19, 29.91], [6.95, 1.23, 30.14], [8.47, 9.57, 30.37], [4.43, 7.9, 30.65], [0.79, 2.9, 30.79], [0.84, 0.26, 30.82], [3.45, 0.02, 31.18], [1.8, 10.78, 31.5], [4.33, 4.15, 31.76], [6.36, 9.2, 31.94], [0.57, 6.61, 32.36], [6.76, 4.97, 32.28], [2.49, 8.39, 32.44], [7.79, 1.24, 32.55], [3.69, 12.22, 32.65], [9.56, 13.66, 32.82], [3.86, 1.91, 32.99], [6.08, 11.44, 33.18], [8.56, 3.53, 33.69], [6.84, 7.27, 33.69], [9.35, 7.63, 34.45], [9.66, 10.23, 34.75], [5.86, 0.62, 34.23], [1.88, 2.27, 34.76], [3.41, 8.41, 34.83], [0.75, 14.31, 34.93], [2.91, 12.81, 35.12], [6.5, 2.95, 35.35], [1.99, 10.41, 35.56], [4.93, 4.89, 35.5], [6.92, 6.82, 59.25], [9.36, 6.67, 60.03], [10.04, 7.63, 57.71], [9.24, 10.12, 57.48], [6.67, 6.48, 55.27], [9.28, 6.57, 55.37], [10.04, 7.63, 53.09], [9.24, 10.12, 53.08], [6.64, 6.44, 50.84], [9.24, 6.52, 50.84], [10.04, 7.63, 48.6], [9.24, 10.12, 48.6], [6.64, 6.44, 46.35], [9.24, 6.52, 46.35], [10.04, 7.63, 44.11], [9.24, 10.12, 44.11], [6.72, 6.54, 41.99], [9.31, 6.62, 41.74], [9.97, 7.73, 39.31], [9.05, 10.12, 39.76], [6.47, 6.42, 37.24], [9.15, 6.68, 36.88], [6.92, 14.02, 59.25], [9.36, 13.86, 60.03], [10.04, 0.44, 57.71], [9.24, 2.93, 57.48], [6.67, 13.67, 55.27], [9.28, 13.76, 55.37], [10.04, 0.44, 53.09], [9.24, 2.93, 53.08], [6.64, 13.63, 50.84], [9.24, 13.71, 50.84], [10.04, 0.44, 48.6], [9.24, 2.93, 48.6], [6.64, 13.63, 46.35], [9.24, 13.71, 46.35], [10.04, 0.44, 44.11], [9.24, 2.93, 44.11], [6.66, 13.54, 41.82], [9.29, 13.77, 41.75], [0.02, 0.43, 39.5], [9.2, 2.85, 39.72], [6.97, 13.93, 37.64], [9.54, 13.79, 37.04], [0.11, 4.43, 59.25], [2.54, 4.27, 60.03], [3.22, 5.23, 57.71], [2.43, 7.72, 57.48], [10.08, 4.08, 55.27], [2.46, 4.17, 55.37], [3.23, 5.24, 53.09], [2.43, 7.72, 53.08], [10.04, 4.04, 50.84], [2.43, 4.12, 50.84], [3.23, 5.24, 48.6], [2.43, 7.72, 48.6], [10.04, 4.04, 46.35], [2.43, 4.12, 46.35], [3.23, 5.24, 44.11], [2.43, 7.72, 44.11], [10.02, 4.12, 41.91], [2.4, 3.92, 42.02], [3.32, 5.1, 39.94], [2.27, 7.52, 39.98], [10.11, 4.5, 37.99], [2.36, 4.73, 37.59], [0.11, 11.62, 59.25], [2.54, 11.46, 60.03], [3.22, 12.42, 57.71], [2.43, 0.53, 57.48], [10.08, 11.27, 55.27], [2.46, 11.36, 55.37], [3.23, 12.43, 53.09], [2.43, 0.53, 53.08], [10.04, 11.23, 50.84], [2.43, 11.32, 50.84], [3.23, 12.43, 48.6], [2.43, 0.53, 48.6], [10.04, 11.23, 46.35], [2.43, 11.32, 46.35], [3.23, 12.43, 44.11], [2.43, 0.53, 44.11], [10.1, 11.28, 41.91], [2.48, 11.53, 41.75], [3.28, 12.52, 39.34], [2.61, 0.67, 39.3], [9.6, 11.13, 37.45], [2.01, 10.66, 37.98], [3.51, 2.03, 59.25], [5.95, 1.87, 60.03], [6.63, 2.84, 57.71], [5.83, 5.32, 57.48], [3.26, 1.68, 55.27], [5.87, 1.77, 55.37], [6.64, 2.84, 53.09], [5.84, 5.32, 53.08], [3.23, 1.64, 50.84], [5.84, 1.73, 50.84], [6.64, 2.84, 48.6], [5.84, 5.32, 48.6], [3.23, 1.64, 46.35], [5.84, 1.73, 46.35], [6.64, 2.84, 44.11], [5.84, 5.32, 44.11], [3.18, 1.44, 41.77], [5.79, 1.63, 41.93], [6.59, 3.05, 39.93], [5.9, 5.51, 39.72], [3.35, 2.35, 37.22], [6.02, 1.94, 37.59], [3.51, 9.22, 59.25], [5.95, 9.06, 60.03], [6.63, 10.03, 57.71], [5.83, 12.52, 57.48], [3.26, 8.87, 55.27], [5.87, 8.96, 55.37], [6.64, 10.03, 53.09], [5.84, 12.51, 53.08], [3.23, 8.83, 50.84], [5.84, 8.92, 50.84], [6.64, 10.03, 48.6], [5.84, 12.51, 48.6], [3.23, 8.83, 46.35], [5.84, 8.92, 46.35], [6.64, 10.03, 44.11], [5.84, 12.51, 44.11], [3.08, 9.02, 41.95], [5.7, 8.94, 41.94], [6.46, 9.83, 39.63], [5.91, 12.47, 39.49], [3.59, 8.46, 38.03], [5.93, 9.01, 37.26]], "relaxed_positions_A": [[0.3, 5.99, 7.17], [9.06, 10.29, 8.28], [4.65, 3.67, 8.06], [7.86, 12.61, 8.0], [9.47, 0.11, 8.85], [7.32, 8.45, 8.39], [8.71, 2.45, 8.41], [4.73, 0.68, 8.77], [1.29, 10.12, 8.66], [1.19, 7.51, 8.92], [3.77, 7.21, 9.51], [2.02, 3.57, 9.64], [4.52, 11.44, 10.14], [6.68, 1.88, 9.98], [1.13, 13.74, 10.44], [6.94, 12.2, 10.54], [2.99, 1.35, 10.63], [8.12, 8.37, 10.85], [3.73, 4.99, 10.98], [10.02, 6.6, 11.11], [4.26, 9.13, 11.26], [6.25, 4.32, 10.81], [8.83, 10.8, 11.79], [7.22, 0.08, 11.91], [9.83, 0.29, 12.45], [9.84, 2.92, 12.51], [6.19, 7.91, 12.62], [2.18, 9.57, 12.9], [3.7, 1.23, 13.13], [1.04, 7.19, 13.37], [3.05, 5.44, 13.53], [7.16, 10.14, 13.75], [1.98, 3.02, 13.76], [0.32, 13.11, 14.37], [5.43, 11.93, 14.37], [8.88, 3.02, 14.98], [3.7, 10.14, 14.99], [7.81, 5.44, 15.22], [9.82, 7.19, 15.37], [7.16, 1.23, 15.61], [8.68, 9.57, 15.84], [4.67, 7.91, 16.12], [1.01, 2.89, 16.24], [1.06, 0.24, 16.32], [3.67, 0.0, 16.82], [2.02, 10.77, 16.97], [4.48, 4.23, 17.36], [6.59, 9.16, 17.45], [0.92, 6.57, 17.62], [6.93, 4.98, 17.7], [2.8, 8.41, 17.96], [7.96, 1.22, 18.05], [3.83, 12.18, 18.31], [9.83, 13.76, 18.39], [4.17, 1.97, 18.55], [6.27, 11.42, 18.65], [8.73, 3.58, 19.04], [7.08, 7.19, 19.19], [9.69, 7.43, 19.68], [9.75, 10.08, 19.77], [6.09, 0.72, 19.89], [2.08, 2.37, 20.17], [3.6, 8.42, 20.4], [0.93, 0.0, 20.63], [2.95, 12.63, 20.79], [7.05, 2.95, 21.01], [1.88, 10.21, 21.02], [0.21, 5.92, 21.64], [5.32, 4.74, 21.64], [8.77, 10.21, 22.25], [3.6, 2.95, 22.26], [7.7, 12.63, 22.48], [9.72, 0.0, 22.64], [7.05, 8.42, 22.88], [8.57, 2.37, 23.11], [4.56, 0.72, 23.39], [0.9, 10.08, 23.51], [0.96, 7.43, 23.59], [3.57, 7.19, 24.08], [1.92, 3.58, 24.23], [4.37, 11.42, 24.63], [6.48, 1.97, 24.72], [0.82, 13.76, 24.88], [6.82, 12.18, 24.96], [2.69, 1.22, 25.23], [7.85, 8.41, 25.31], [3.72, 4.98, 25.57], [9.72, 6.57, 25.66], [4.06, 9.16, 25.82], [6.17, 4.23, 25.91], [8.62, 10.77, 26.3], [6.98, 0.0, 26.46], [9.59, 0.24, 26.95], [9.64, 2.89, 27.03], [5.98, 7.91, 27.15], [1.97, 9.57, 27.43], [3.49, 1.23, 27.66], [0.83, 7.19, 27.9], [2.84, 5.44, 28.06], [6.94, 10.14, 28.28], [1.77, 3.02, 28.29], [0.11, 13.11, 28.9], [5.22, 11.93, 28.9], [8.66, 3.02, 29.51], [3.49, 10.14, 29.52], [7.59, 5.44, 29.75], [9.61, 7.19, 29.91], [6.95, 1.23, 30.14], [8.47, 9.57, 30.37], [4.43, 7.91, 30.65], [0.79, 2.91, 30.79], [0.84, 0.27, 30.81], [3.45, 0.03, 31.18], [1.79, 10.77, 31.5], [4.36, 4.15, 31.81], [6.38, 9.17, 31.95], [0.61, 6.59, 32.23], [6.79, 5.02, 32.29], [2.49, 8.37, 32.43], [7.8, 1.26, 32.54], [3.67, 12.23, 32.64], [9.56, 13.67, 32.82], [3.87, 1.9, 33.01], [6.05, 11.41, 33.18], [8.56, 3.54, 33.73], [6.89, 7.3, 33.72], [9.48, 7.56, 34.48], [9.63, 10.25, 34.81], [5.88, 0.65, 34.25], [1.9, 2.25, 34.81], [3.33, 8.37, 34.86], [0.76, 14.28, 34.93], [2.93, 12.8, 35.13], [6.46, 2.98, 35.36], [1.96, 10.42, 35.54], [4.9, 4.93, 35.53], [6.9, 6.83, 59.31], [9.34, 6.68, 60.09], [10.02, 7.64, 57.76], [9.22, 10.13, 57.54], [6.65, 6.49, 55.32], [9.26, 6.57, 55.43], [10.03, 7.64, 53.14], [9.23, 10.13, 53.14], [6.62, 6.44, 50.9], [9.23, 6.53, 50.9], [10.03, 7.64, 48.65], [9.23, 10.13, 48.65], [6.62, 6.44, 46.41], [9.23, 6.53, 46.41], [10.03, 7.64, 44.16], [9.23, 10.13, 44.16], [6.68, 6.54, 42.02], [9.27, 6.6, 41.84], [9.89, 7.67, 39.39], [9.03, 10.11, 39.82], [6.47, 6.44, 37.28], [9.13, 6.65, 37.02], [6.9, 14.02, 59.31], [9.34, 13.87, 60.09], [10.02, 0.45, 57.76], [9.22, 2.94, 57.54], [6.65, 13.68, 55.32], [9.26, 13.77, 55.43], [10.03, 0.45, 53.14], [9.23, 2.94, 53.14], [6.62, 13.64, 50.9], [9.23, 13.72, 50.9], [10.03, 0.45, 48.65], [9.23, 2.94, 48.65], [6.62, 13.64, 46.41], [9.23, 13.72, 46.41], [10.03, 0.45, 44.16], [9.23, 2.94, 44.16], [6.66, 13.55, 41.86], [9.28, 13.78, 41.8], [-0.0, 0.4, 39.52], [9.17, 2.81, 39.8], [6.98, 13.95, 37.67], [9.55, 13.79, 37.06], [0.09, 4.44, 59.31], [2.52, 4.28, 60.09], [3.2, 5.24, 57.76], [2.41, 7.73, 57.54], [10.06, 4.09, 55.32], [2.45, 4.18, 55.43], [3.21, 5.25, 53.14], [2.41, 7.73, 53.14], [10.03, 4.05, 50.9], [2.41, 4.13, 50.9], [3.21, 5.25, 48.65], [2.41, 7.73, 48.65], [10.03, 4.05, 46.41], [2.41, 4.13, 46.41], [3.21, 5.25, 44.16], [2.41, 7.73, 44.16], [10.01, 4.11, 41.95], [2.39, 3.93, 42.08], [3.3, 5.11, 39.99], [2.21, 7.52, 40.07], [10.09, 4.5, 38.11], [2.33, 4.69, 37.65], [0.09, 11.63, 59.31], [2.52, 11.47, 60.09], [3.2, 12.43, 57.76], [2.41, 0.54, 57.54], [10.06, 11.28, 55.32], [2.45, 11.37, 55.43], [3.21, 12.44, 53.14], [2.41, 0.54, 53.14], [10.03, 11.24, 50.9], [2.41, 11.33, 50.9], [3.21, 12.44, 48.65], [2.41, 0.54, 48.65], [10.03, 11.24, 46.41], [2.41, 11.33, 46.41], [3.21, 12.44, 44.16], [2.41, 0.54, 44.16], [10.09, 11.28, 41.95], [2.47, 11.56, 41.79], [3.28, 12.51, 39.34], [2.59, 0.65, 39.36], [9.58, 11.12, 37.5], [2.0, 10.65, 37.98], [3.5, 2.04, 59.31], [5.93, 1.88, 60.09], [6.61, 2.84, 57.76], [5.82, 5.33, 57.54], [3.24, 1.69, 55.32], [5.85, 1.78, 55.43], [6.62, 2.85, 53.14], [5.82, 5.33, 53.14], [3.21, 1.65, 50.9], [5.82, 1.74, 50.9], [6.62, 2.85, 48.65], [5.82, 5.33, 48.65], [3.21, 1.65, 46.41], [5.82, 1.74, 46.41], [6.62, 2.85, 44.16], [5.82, 5.33, 44.16], [3.17, 1.44, 41.81], [5.78, 1.64, 41.98], [6.57, 3.04, 39.95], [5.88, 5.52, 39.76], [3.33, 2.31, 37.29], [6.0, 1.95, 37.6], [3.5, 9.23, 59.31], [5.93, 9.07, 60.09], [6.61, 10.04, 57.76], [5.82, 12.52, 57.54], [3.24, 8.88, 55.32], [5.85, 8.97, 55.43], [6.62, 10.04, 53.14], [5.82, 12.52, 53.14], [3.21, 8.84, 50.9], [5.82, 8.93, 50.9], [6.62, 10.04, 48.65], [5.82, 12.52, 48.65], [3.21, 8.84, 46.41], [5.82, 8.93, 46.41], [6.62, 10.04, 44.16], [5.82, 12.52, 44.16], [3.07, 9.04, 42.0], [5.69, 8.97, 41.98], [6.44, 9.85, 39.66], [5.9, 12.49, 39.53], [3.55, 8.43, 38.11], [5.87, 9.03, 37.29]], "largest_force_eV_per_A": 0.048}, "notes_on_the_results": {"warnings": ["The slab of Ga₇Te₁₀ carries a field, by which its levels are put 0.52 eV lower at the interface than in its middle. The values are less sure for that.", "Alone, the slab of Ga₇Te₁₀ has states deep in its gap, as a face that isn't fully reconstructed does. Its bare levels, the dipole and the work may therefore be far from a real surface's, and so may the line-up where the crystals hardly bond.", "In r²SCAN's narrower gaps the two crystals' bands overlap, so charge that passes between them may make the offsets too small."]}, "run_times": ["structure search with the learned potential PET-MAD and D3 (268 atoms): 767 s on 16 vCPUs (AMD EPYC).", "r²SCAN+rVV10 potentials and edges of a bulk crystal in our DFT code, 2 runs (2 to 34 atoms): 6 to 32 s each on 16 vCPUs (Intel Xeon).", "HSE06 band edges of a bulk crystal in our DFT code (34 atoms): 57 s on 60 vCPUs (AMD EPYC).", "HSE06 band edges of a bulk crystal in our DFT code (2 atoms): 11 s on 16 vCPUs (Intel Xeon).", "r²SCAN+rVV10 relaxation of a slab in our DFT code (268 atoms): 1,899 s on 60 vCPUs (Intel Xeon).", "r²SCAN+rVV10 single point of a slab in our DFT code (268 atoms): 496 s on 60 vCPUs (Intel Xeon).", "r²SCAN+rVV10 relaxation of a slab in our DFT code, 2 runs (132 to 136 atoms): 85 to 791 s each on 16 vCPUs (AMD EPYC).", "r²SCAN+rVV10 single point of a slab in our DFT code, 2 runs (132 to 136 atoms): 146 to 183 s each on 16 vCPUs (AMD EPYC, Intel Xeon)."]}